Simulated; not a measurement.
{"title": "Native point defects in Cu3Al", "crystal": {"formula": "Cu3Al", "structure": "space group Pmmn", "space group": "Pmmn (59)", "r²SCAN conventional cell's edges in Å, and its angles": [4.187, 5.139, 4.477, 90.0, 90.0, 90.0]}, "method": "Plane-wave PAW DFT in our DFT code, in a periodic cell of 128 sites, at the perfect crystal's lattice at 0 K, with no spin–orbit coupling or zero-point energy. The learned potential PET-MAD proposed the starting structures, and gives none of the values. Structures and vibrations are r²SCAN's, without spin, with 0.25 eV of Gaussian smearing and k-points about 0.26 Å⁻¹ apart. Energies are single points on an interpolated mesh that is three times as fine, extrapolated from 0.15 eV of smearing to none, each with a search for lower electronic and magnetic states at 0.38 Å⁻¹. PBEsol and RPBE take those structures, scaled to their own volumes of the crystal. The smooth cutoff's middle is 450 eV in r²SCAN and 360 eV in the others. Each energy is corrected to zero pressure, by r²SCAN's stress and bulk modulus. The vibrations of 7 higher forms were run separately, in 119 minutes on an H100, and aren't among its listed runs.", "lab_check": "This method missed its lab check. The main method differed from the measured values of 12 energies of vacancies' formation and migration by 12% on average; 5 elements' activation energies of self-diffusion by 3% on average; 5 elements' diffusion coefficients at high temperatures by a factor of 6.9 on average (all too low); 7 tracers' activation energies in compounds by 27% on average (5 too high); and 4 tracers' diffusion coefficients in compounds by a factor of 110 on average (all too low). Those are in Al, Co, Cu, Mo, MoSi2, Ni2Si, Ni3Al, NiAl, TiAl and W, and we found no firm value for Ru, Rh or Ir. Only the compounds' tracers were outside our limits. Compounds were taken as exactly stoichiometric, though a slight excess of one element can move their energies by more than these misses.", "our_tests": "In r²SCAN, in five or six crystals of high symmetry, cells of over twice the size moved 24 single defects' formation energies by 2% on average (0.13 eV at most), and 10 vacancies' barriers by 2% (0.08 eV). One of those cells' 9 searches for an interstitial missed its lowest form, by 0.2 eV. Denser k-points moved such energies by under 1% on average, and prefactors by up to threefold. A second search, on another potential, repeated 20 of 20 defects' barriers, and VASP's single points differed on 13 by under 1% on average (0.04 eV at most). A search can still miss a lower form or route. ", "about": "Defects are dilute and in equilibrium, which a real film may be far from at 400 °C or less. All methods take their entropies from r²SCAN's classical harmonic vibrations, with any under 1.0 THz raised to that, and with an even thermal expansion to first order. Electrons' and spins' entropies are left out. A compound's formation energies are effective ones: the slope of the Arrhenius plot of a defect's number at 300 °C, at a fixed composition, which is about zero for the defect that holds an excess. An excess of either element is held in solution, though a real crystal may shed it as another phase. Lengths are in Å, volumes in Å³, charges in e and moments in μB. Bader charges are rough, and are left out where the program found their basins unstable.", "search": "Each unlike site's vacancy or antisite was shaken, and an extra atom was tried in the holes and as dumbbells. DFT relaxed the lowest few of each. A compound's vacancy may fall lower by taking in an atom of the other element, which isn't sought here.", "supercell": [[8.3747, 0.0, 8.9542], [8.3747, 0.0, -8.9542], [8.3747, 10.2772, 0.0]], "perfect crystal, in r²SCAN": {"Al": {"mean Bader charge": 1.69, "mean Bader volume": 6.9}, "Cu": {"mean Bader charge": -0.56, "mean Bader volume": 13.73}}, "sets of far-apart defects that keep the composition, eV": {"the vacancies of one formula unit": {"r²SCAN": 4.5, "PBEsol": 4.73, "RPBE": 3.92}, "one antisite of each kind": {"r²SCAN": 0.73, "PBEsol": 0.77, "RPBE": 0.64}, "Cu's vacancy and interstitial": {"r²SCAN": 4.24, "PBEsol": 4.25, "RPBE": 3.72}, "Al's vacancy and interstitial": {"r²SCAN": 5.36, "PBEsol": 5.47, "RPBE": 4.57}}, "defects": [{"defect": "Al vacancy", "stoichiometric": {"effective formation energy, eV": {"r²SCAN": 1.52, "PBEsol": 1.65, "RPBE": 1.29}, "log10 of its share of the sites at 400 °C": {"r²SCAN": -11.2, "PBEsol": -12.1, "RPBE": -9.4}}, "0.2 at.% more Al": {"effective formation energy, eV": {"r²SCAN": 1.78, "PBEsol": 1.94, "RPBE": 1.48}, "log10 of its share of the sites at 400 °C": {"r²SCAN": -11.5, "PBEsol": -12.5, "RPBE": -9.6}}, "0.2 at.% more Cu": {"effective formation energy, eV": {"r²SCAN": 1.26, "PBEsol": 1.36, "RPBE": 1.1}, "log10 of its share of the sites at 400 °C": {"r²SCAN": -10.9, "PBEsol": -11.7, "RPBE": -9.3}}, "r²SCAN relaxation volume": -5.2, "in r²SCAN": {"parts": [{"part": "Al vacancy", "neighbours": {"Cu": "2 at 2.50, 8 at 2.54, 2 at 2.56"}, "neighbours in the perfect cell": {"Cu": "12 at 2.57"}, "neighbours' mean Bader charges": {"Cu": -0.41}}]}, "structure": {"elements, in order": "Al31Cu96", "positions": [[10.4623, 2.5527, -7.4466], [4.1872, 0.0, -1.5024], [6.2858, 2.5586, -2.9804], [4.1837, 0.0, 2.9731], [6.2852, 2.5743, 1.5013], [12.5621, 0.0, -1.5024], [14.659, 2.5764, -2.9741], [12.5619, 5.1386, -5.9742], [14.6617, 7.7246, -7.4466], [8.3746, 0.0, -1.5043], [10.4635, 2.5586, -2.9805], [8.3746, 0.0, 2.981], [10.464, 2.5744, 1.5013], [8.3746, 0.0, 7.4626], [10.4648, 2.5765, 5.98], [8.3746, 5.1322, -1.5116], [10.4648, 7.7008, -2.9742], [8.3746, 5.1599, 2.9677], [10.4623, 7.7245, 1.5075], [16.7493, 5.145, -1.5116], [18.8381, 7.7187, -2.9805], [12.5656, 0.0, 2.9731], [14.6616, 2.5527, 1.5076], [12.5619, 5.1386, -1.4989], [14.6605, 7.7187, -2.9805], [12.5619, 5.1386, 2.9799], [14.6599, 7.7029, 1.5013], [12.5619, 5.1386, 7.4553], [14.659, 7.7008, 5.98], [16.7493, 5.1172, 2.9677], [18.8386, 7.7029, 1.5013], [8.3745, 2.5045, -5.9745], [2.0667, 0.0, 1.5048], [16.7493, 1.2774, 0.7549], [16.7492, 3.8475, 0.7274], [10.4482, 1.2659, -5.2163], [10.4636, 3.8424, -5.2128], [4.1856, 2.5695, -1.4885], [6.2901, 0.0, -3.0057], [12.5579, 1.2881, 5.2118], [12.5638, 3.8454, 5.2098], [6.2856, 1.2777, -0.7397], [6.2809, 3.8562, -0.7323], [12.5689, 2.5698, -5.9673], [6.2835, 0.0, 1.4892], [4.1932, 1.2894, 0.7326], [4.1858, 3.8454, 0.7365], [6.2808, 1.2822, 3.7438], [14.6604, 3.8702, -5.2066], [12.5636, 2.5695, -1.4886], [6.2863, 0.0, 5.9675], [12.566, 1.2881, -3.7424], [12.5601, 3.8454, -3.7443], [14.6596, 1.2779, -0.728], [14.6601, 3.858, -0.7274], [12.555, 7.7075, -5.9673], [6.2785, 5.1462, 1.4941], [20.9381, 6.4319, 0.7365], [20.9307, 8.9878, 0.7326], [14.6603, 6.4348, -5.2128], [14.6758, 9.0114, -5.2162], [8.3746, 2.5685, -1.4826], [10.4592, 0.0, -3.0058], [8.3746, 1.2625, -3.7685], [8.3746, 3.8266, -3.7599], [10.4637, 1.2777, -0.7397], [10.4683, 3.8562, -0.7323], [8.3746, 2.5752, 2.9897], [10.4658, 0.0, 1.4892], [8.3746, 1.2918, 0.7373], [8.3746, 3.8587, 0.7362], [10.4684, 1.2823, 3.7438], [10.4635, 3.8702, 3.7475], [16.7492, 2.5732, -1.4905], [10.4629, 0.0, 5.9675], [8.3746, 1.2951, 5.2151], [8.3746, 3.8669, 5.2039], [2.0897, 1.2779, -0.7281], [18.8384, 3.8581, -0.7274], [8.3746, 7.704, -1.4904], [10.4686, 5.13, -2.9866], [16.7492, 6.4103, 5.2039], [16.7493, 8.9821, 5.2151], [10.4638, 6.4192, -0.7274], [10.4643, 8.9994, -0.7281], [16.7493, 7.7726, -5.9745], [10.4707, 5.1462, 1.4941], [8.3746, 6.4296, 0.7274], [8.3746, 8.9997, 0.7548], [10.4635, 6.4348, 3.7413], [18.8228, 9.0114, -5.2164], [16.7493, 7.7087, -1.4826], [10.4686, 5.1473, 5.9676], [16.7493, 6.4506, -3.7599], [16.7493, 9.0148, -3.7686], [18.8429, 6.4211, -0.7323], [18.8383, 8.9995, -0.7397], [12.555, 2.5698, 2.9869], [14.6826, 0.0, 1.5049], [12.556, 1.2894, 0.7326], [12.5634, 3.8454, 0.7365], [6.301, 1.2659, -5.2161], [14.6603, 3.8424, 3.7413], [12.5603, 7.7078, -1.4886], [14.6552, 5.1472, -2.9866], [12.5638, 6.4319, -3.7443], [12.5579, 8.9892, -3.7423], [14.6556, 6.4211, -0.7323], [14.6602, 8.9995, -0.7397], [12.5689, 7.7075, 2.9868], [14.6532, 5.131, 1.4941], [12.5605, 6.4318, 0.7365], [12.5679, 8.9878, 0.7326], [14.6604, 6.407, 3.7475], [14.6554, 8.995, 3.7438], [20.9383, 7.7078, -1.4886], [14.6552, 5.13, 5.9676], [12.5601, 6.4319, 5.2098], [12.566, 8.9892, 5.2118], [6.2854, 6.4192, -0.7274], [23.0342, 8.9994, -0.7281], [16.7493, 7.702, 2.9897], [18.8454, 5.131, 1.494], [16.7493, 6.4185, 0.7362], [16.7493, 8.9854, 0.7374], [10.4635, 6.407, -5.2066], [18.8431, 8.995, 3.7438]]}}, {"defect": "Cu vacancy", "stoichiometric": {"effective formation energy, eV": {"r²SCAN": 0.99, "PBEsol": 1.03, "RPBE": 0.88}, "log10 of its share of the sites at 400 °C": {"r²SCAN": -7.8, "PBEsol": -8.0, "RPBE": -6.9}}, "0.2 at.% more Al": {"effective formation energy, eV": {"r²SCAN": 0.91, "PBEsol": 0.93, "RPBE": 0.81}, "log10 of its share of the sites at 400 °C": {"r²SCAN": -7.7, "PBEsol": -7.9, "RPBE": -6.8}}, "0.2 at.% more Cu": {"effective formation energy, eV": {"r²SCAN": 1.08, "PBEsol": 1.12, "RPBE": 0.94}, "log10 of its share of the sites at 400 °C": {"r²SCAN": -7.9, "PBEsol": -8.1, "RPBE": -6.9}}, "r²SCAN relaxation volume": -3.4, "in r²SCAN": {"parts": [{"part": "Cu vacancy", "site's multiplicity and symmetry": "2, mm2", "neighbours": {"Al": "2 at 2.48, 2 at 2.51", "Cu": "2 at 2.55, 4 at 2.57, 2 at 2.62"}, "neighbours in the perfect cell": {"Cu": "6 at 2.57, 2 at 2.59", "Al": "4 at 2.57"}, "neighbours' mean Bader charges": {"Al": 1.64, "Cu": -0.62}}]}, "structure": {"elements, in order": "Al32Cu95", "positions": [[8.3744, 0.0889, -5.9892], [10.4235, 2.5692, -7.4111], [4.1855, 0.0006, -1.501], [6.2816, 2.5695, -2.9747], [4.1918, 0.0007, 2.9744], [6.2756, 2.5696, 1.5013], [12.5637, 0.0006, -1.501], [14.6581, 2.5695, -2.9796], [12.5666, 5.1382, -5.9797], [14.6523, 7.7172, -7.4534], [8.3747, -0.0008, -1.489], [10.4676, 2.5693, -2.975], [8.3746, -0.0088, 2.9738], [10.4736, 2.5695, 1.5013], [8.3746, -0.008, 7.4301], [10.4657, 2.5695, 5.9745], [8.3746, 5.139, -1.4895], [10.4701, 7.7063, -2.9751], [8.3747, 5.1475, 2.9737], [10.4715, 7.7172, 1.5008], [16.7492, 5.1466, -1.5237], [18.8447, 7.7096, -2.975], [12.5575, 0.0007, 2.9746], [14.7007, 2.5691, 1.5435], [12.5637, 5.138, -1.5009], [14.6538, 7.7095, -2.9749], [12.5576, 5.1378, 2.9746], [14.6524, 7.6985, 1.5009], [12.5603, 5.1382, 7.453], [14.6538, 7.7065, 5.979], [16.7495, 5.0496, 2.9653], [18.8462, 7.6984, 1.5009], [2.0784, 0.0268, 1.5048], [16.7495, 1.2899, 0.7004], [16.7493, 3.8482, 0.7009], [10.4681, 1.2861, -5.1937], [10.469, 3.8521, -5.1933], [4.186, 2.5694, -1.4898], [6.283, 0.0026, -2.9829], [12.5537, 1.289, 5.2152], [12.5536, 3.8498, 5.2151], [6.2828, 1.2801, -0.734], [6.2828, 3.8587, -0.734], [12.5514, 2.5694, -5.9651], [6.2836, -0.0053, 1.4862], [4.1832, 1.2952, 0.7326], [4.1831, 3.8436, 0.7326], [6.2802, 1.2788, 3.7385], [14.6548, 3.86, -5.2155], [12.563, 2.5693, -1.4901], [6.2836, -0.0051, 5.9603], [12.5701, 1.289, -3.7392], [12.5701, 3.8499, -3.7391], [14.6563, 1.2844, -0.7335], [14.6563, 3.854, -0.7331], [12.562, 7.708, -5.9658], [6.2836, 5.1441, 1.4863], [20.9283, 6.4223, 0.737], [20.9449, 8.9937, 0.7372], [14.6575, 6.4267, -5.2144], [14.6638, 9.0087, -5.2107], [8.3747, 2.5692, -1.4852], [10.4661, 0.0027, -2.9831], [8.3744, 1.3042, -3.75], [8.3749, 3.8328, -3.7506], [10.4664, 1.28, -0.734], [10.4665, 3.8586, -0.734], [8.3747, 2.5694, 2.9849], [10.4658, -0.0054, 1.4863], [8.3746, 1.2889, 0.7402], [8.3747, 3.8498, 0.7399], [10.4691, 1.2788, 3.7385], [10.469, 3.8601, 3.7386], [16.7492, 2.5694, -1.5047], [10.4655, -0.0052, 5.9603], [8.3746, 1.2869, 5.2008], [8.3746, 3.8522, 5.2009], [2.0929, 1.2843, -0.7338], [18.8422, 3.8543, -0.7335], [8.3746, 7.7025, -1.495], [10.4661, 5.1359, -2.9832], [16.7492, 6.4071, 5.2012], [16.7493, 8.9705, 5.2003], [10.4716, 6.4215, -0.7311], [10.463, 9.0041, -0.7275], [16.7492, 7.7307, -5.9753], [10.4658, 5.1441, 1.4863], [8.3746, 6.4387, 0.7321], [8.3745, 8.9959, 0.735], [10.4665, 6.4267, 3.7396], [18.8345, 9.0089, -5.2109], [16.7492, 7.713, -1.4946], [10.4655, 5.144, 5.9606], [16.7493, 6.4456, -3.7538], [16.7492, 9.0087, -3.7529], [18.8378, 6.4118, -0.7273], [18.8464, 8.9943, -0.731], [12.5724, 2.5693, 2.9891], [14.6707, 0.0267, 1.5048], [12.5663, 1.2952, 0.7327], [12.5664, 3.8432, 0.7328], [6.2807, 1.2865, -5.1928], [14.656, 3.8519, 3.7615], [12.562, 7.7079, -1.4876], [14.6584, 5.1439, -2.9935], [12.5574, 6.4262, -3.7462], [12.5665, 8.9897, -3.7462], [14.6607, 6.4117, -0.7273], [14.6522, 8.9943, -0.7309], [12.5619, 7.7079, 2.9882], [14.671, 5.1112, 1.5051], [12.5702, 6.4221, 0.7372], [12.5537, 8.9936, 0.7371], [14.6638, 6.4072, 3.7433], [14.6574, 8.9894, 3.7395], [20.9366, 7.708, -1.4878], [14.6578, 5.1361, 5.9709], [12.5666, 6.4261, 5.2078], [12.5573, 8.9898, 5.2078], [6.2776, 6.4216, -0.7311], [23.0354, 9.0041, -0.7275], [16.7494, 7.6849, 2.9789], [18.8279, 5.1112, 1.5052], [16.7493, 6.4196, 0.7355], [16.7494, 8.9769, 0.7324], [10.46, 6.4072, -5.2107], [18.8412, 8.9893, 3.7396]]}}, {"defect": "Cu vacancy", "stoichiometric": {"effective formation energy, eV": {"r²SCAN": 1.05, "PBEsol": 1.07, "RPBE": 0.91}, "log10 of its share of the sites at 400 °C": {"r²SCAN": -7.8, "PBEsol": -7.9, "RPBE": -6.7}}, "0.2 at.% more Al": {"effective formation energy, eV": {"r²SCAN": 0.96, "PBEsol": 0.98, "RPBE": 0.85}, "log10 of its share of the sites at 400 °C": {"r²SCAN": -7.7, "PBEsol": -7.8, "RPBE": -6.7}}, "0.2 at.% more Cu": {"effective formation energy, eV": {"r²SCAN": 1.14, "PBEsol": 1.17, "RPBE": 0.98}, "log10 of its share of the sites at 400 °C": {"r²SCAN": -7.9, "PBEsol": -8.0, "RPBE": -6.8}}, "r²SCAN relaxation volume": -3.2, "in r²SCAN": {"parts": [{"part": "Cu vacancy", "site's multiplicity and symmetry": "4, m..", "neighbours": {"Al": "2 at 2.52, 2 at 2.54", "Cu": "1 at 2.53, 3 at 2.55, 2 at 2.57, 1 at 2.58, 1 at 2.61"}, "neighbours in the perfect cell": {"Cu": "7 at 2.57, 1 at 2.59", "Al": "4 at 2.58"}, "neighbours' mean Bader charges": {"Al": 1.64, "Cu": -0.62}}]}}, {"defect": "Al on Cu's site", "stoichiometric": {"effective formation energy, eV": {"r²SCAN": 0.36, "PBEsol": 0.38, "RPBE": 0.32}, "log10 of its share of the sites at 400 °C": {"r²SCAN": -3.2, "PBEsol": -3.3, "RPBE": -2.8}}, "0.2 at.% more Al": {"effective formation energy, eV": {"r²SCAN": 0.01, "PBEsol": 0.0, "RPBE": 0.07}, "log10 of its share of the sites at 400 °C": {"r²SCAN": -2.8, "PBEsol": -2.8, "RPBE": -2.6}}, "0.2 at.% more Cu": {"effective formation energy, eV": {"r²SCAN": 0.71, "PBEsol": 0.77, "RPBE": 0.57}, "log10 of its share of the sites at 400 °C": {"r²SCAN": -3.6, "PBEsol": -3.9, "RPBE": -3.0}}, "r²SCAN relaxation volume": 3.8, "in r²SCAN": {"parts": [{"part": "Al on Cu's site", "site's multiplicity and symmetry": "4, m..", "neighbours": {"Cu": "4 at 2.53, 3 at 2.57, 1 at 2.59", "Al": "3 at 2.67, 1 at 2.72"}}]}, "structure": {"elements, in order": "Al33Cu95", "positions": [[8.3746, -0.0501, -5.8968], [10.5404, 2.6207, -7.4214], [4.1864, -0.0005, -1.5033], [6.2786, 2.5709, -2.9712], [4.185, 0.001, 2.9793], [6.2817, 2.5706, 1.4999], [12.5629, -0.0004, -1.5032], [14.655, 2.5672, -2.9792], [12.5599, 5.1386, -5.9782], [14.6614, 7.7162, -7.4517], [8.3747, -0.0001, -1.5003], [10.4706, 2.5708, -2.9712], [8.3746, -0.0031, 2.9589], [10.4675, 2.5707, 1.4998], [8.3747, -0.0531, 7.3439], [10.4689, 2.5672, 5.9747], [8.3746, 5.1397, -1.4977], [10.4654, 7.7088, -2.9747], [8.3747, 5.1341, 2.9803], [10.4625, 7.7159, 1.5022], [16.7493, 5.1208, -1.4895], [18.8479, 7.7041, -2.973], [12.5644, 0.0009, 2.9793], [14.5838, 2.6208, 1.5329], [12.5637, 5.1414, -1.5023], [14.6506, 7.7041, -2.973], [12.564, 5.1387, 2.9761], [14.6536, 7.711, 1.4926], [12.5603, 5.1417, 7.4518], [14.6584, 7.7089, 5.9794], [16.7494, 5.1312, 2.9729], [18.845, 7.711, 1.4927], [16.7494, 1.29, 0.6933], [8.3747, 2.5471, -5.9962], [2.0778, 0.0226, 1.5089], [16.7494, 3.8329, 0.7428], [10.4698, 1.2854, -5.2023], [10.4679, 3.8667, -5.1982], [4.1843, 2.5705, -1.49], [6.2818, -0.0007, -2.9856], [12.5643, 1.2901, 5.2131], [12.5599, 3.8514, 5.2151], [6.278, 1.2801, -0.7331], [6.2826, 3.8598, -0.7341], [12.5807, 2.5721, -5.9514], [6.2749, 0.0011, 1.4857], [4.1856, 1.2924, 0.7334], [4.2045, 3.8641, 0.7283], [6.2817, 1.277, 3.7379], [14.659, 3.8621, -5.2095], [12.565, 2.5706, -1.4899], [6.2688, -0.0018, 5.9538], [12.5596, 1.2899, -3.7409], [12.5639, 3.8513, -3.7391], [14.6603, 1.2739, -0.7307], [14.6533, 3.8569, -0.7316], [12.5636, 7.7082, -5.9682], [6.2846, 5.1433, 1.4925], [20.9415, 6.4362, 0.7342], [20.9457, 8.993, 0.7345], [14.654, 6.4176, -5.2084], [14.6481, 8.9937, -5.2044], [8.3745, 2.5706, -1.4913], [10.4674, -0.0008, -2.9858], [8.3745, 1.2968, -3.7392], [8.3747, 3.8472, -3.747], [10.4713, 1.2803, -0.7331], [10.4665, 3.8599, -0.7341], [8.3747, 2.5691, 2.9768], [10.4743, 0.0011, 1.4859], [8.3746, 1.2903, 0.7271], [8.3745, 3.85, 0.7333], [10.4675, 1.277, 3.7377], [10.4649, 3.8621, 3.7447], [16.7492, 2.545, -1.5136], [10.4806, -0.002, 5.9536], [8.3747, 1.287, 5.1807], [8.3746, 3.8411, 5.2101], [2.0891, 1.2737, -0.7314], [18.8454, 3.8567, -0.7321], [8.3745, 7.6973, -1.4824], [10.4685, 5.1394, -2.984], [16.7492, 6.4232, 5.21], [16.7492, 8.9671, 5.1713], [10.4697, 6.4177, -0.7318], [10.4634, 9.0, -0.7329], [16.7493, 7.6924, -5.9572], [10.4646, 5.1432, 1.4928], [8.3746, 6.4306, 0.7414], [8.3745, 9.0002, 0.7372], [10.4699, 6.4179, 3.7459], [18.8506, 8.9938, -5.2047], [16.7493, 7.6995, -1.4844], [10.4677, 5.1367, 5.969], [16.7492, 6.4149, -3.7322], [16.7494, 8.9641, -3.7176], [18.8444, 6.4181, -0.7374], [18.8469, 8.9992, -0.7359], [12.543, 2.5722, 3.0026], [14.6717, 0.0229, 1.5088], [12.5637, 1.2923, 0.7336], [12.5449, 3.8641, 0.7284], [6.2796, 1.2853, -5.2023], [14.656, 3.8668, 3.7561], [12.5573, 7.711, -1.489], [14.6562, 5.1367, -2.9853], [12.559, 6.4277, -3.7435], [12.562, 8.9838, -3.744], [14.6541, 6.418, -0.7373], [14.6517, 8.9991, -0.736], [12.5604, 7.7083, 2.9859], [14.6559, 5.153, 1.4862], [12.5572, 6.436, 0.7341], [12.5529, 8.9932, 0.7343], [14.6569, 6.4201, 3.7413], [14.6523, 8.9943, 3.7343], [20.9412, 7.711, -1.489], [14.6555, 5.1395, 5.9703], [12.5647, 6.4279, 5.2108], [12.5619, 8.9839, 5.2102], [6.2796, 6.418, -0.7316], [23.0351, 9.0002, -0.7327], [16.7492, 7.7008, 2.9739], [18.8428, 5.1531, 1.4859], [16.7492, 6.4262, 0.7335], [16.7493, 8.9871, 0.7285], [10.4669, 6.42, -5.2129], [18.8462, 8.9942, 3.7343]]}}, {"defect": "Al on Cu's site", "stoichiometric": {"effective formation energy, eV": {"r²SCAN": 0.39, "PBEsol": 0.41, "RPBE": 0.34}, "log10 of its share of the sites at 400 °C": {"r²SCAN": -3.6, "PBEsol": -3.8, "RPBE": -3.2}}, "0.2 at.% more Al": {"effective formation energy, eV": {"r²SCAN": 0.03, "PBEsol": 0.03, "RPBE": 0.08}, "log10 of its share of the sites at 400 °C": {"r²SCAN": -3.2, "PBEsol": -3.2, "RPBE": -3.0}}, "0.2 at.% more Cu": {"effective formation energy, eV": {"r²SCAN": 0.74, "PBEsol": 0.79, "RPBE": 0.59}, "log10 of its share of the sites at 400 °C": {"r²SCAN": -4.0, "PBEsol": -4.3, "RPBE": -3.4}}, "r²SCAN relaxation volume": 3.9, "in r²SCAN": {"parts": [{"part": "Al on Cu's site", "site's multiplicity and symmetry": "2, mm2", "neighbours": {"Cu": "2 at 2.52, 4 at 2.55, 2 at 2.62", "Al": "2 at 2.67, 2 at 2.70"}}]}}, {"defect": "Cu on Al's site", "stoichiometric": {"effective formation energy, eV": {"r²SCAN": 0.37, "PBEsol": 0.39, "RPBE": 0.32}, "log10 of its share of the sites at 400 °C": {"r²SCAN": -3.0, "PBEsol": -3.2, "RPBE": -2.7}}, "0.2 at.% more Al": {"effective formation energy, eV": {"r²SCAN": 0.72, "PBEsol": 0.77, "RPBE": 0.57}, "log10 of its share of the sites at 400 °C": {"r²SCAN": -3.4, "PBEsol": -3.7, "RPBE": -2.9}}, "0.2 at.% more Cu": {"effective formation energy, eV": {"r²SCAN": 0.02, "PBEsol": 0.01, "RPBE": 0.07}, "log10 of its share of the sites at 400 °C": {"r²SCAN": -2.6, "PBEsol": -2.7, "RPBE": -2.5}}, "r²SCAN relaxation volume": -2.4, "in r²SCAN": {"parts": [{"part": "Cu on Al's site", "neighbours": {"Cu": "12 at 2.56"}, "Bader charge": 0.01, "Bader volume": 11.7}]}, "structure": {"elements, in order": "Al31Cu97", "positions": [[10.4695, 2.5626, -7.4512], [4.1859, 0.0001, -1.5034], [6.2814, 2.5652, -2.9786], [4.1938, 0.0001, 2.9749], [6.2832, 2.5709, 1.5031], [12.5635, 0.0, -1.5035], [14.6567, 2.572, -2.9739], [12.5621, 5.1388, -5.9782], [14.6544, 7.7146, -7.451], [8.3746, -0.0002, -1.4979], [10.4681, 2.5653, -2.9788], [8.3747, -0.0001, 2.9781], [10.4662, 2.571, 1.503], [8.3747, 0.0001, 7.4578], [10.4673, 2.5722, 5.9802], [8.3746, 5.1351, -1.5075], [10.4673, 7.7054, -2.9741], [8.3748, 5.1466, 2.9744], [10.4696, 7.7145, 1.5031], [16.7493, 5.1417, -1.5075], [18.8429, 7.7121, -2.9787], [12.5556, 0.0001, 2.9749], [14.6544, 2.5624, 1.5031], [12.5619, 5.1386, -1.5006], [14.6558, 7.7119, -2.9787], [12.5621, 5.1388, 2.976], [14.6577, 7.7063, 1.5031], [12.562, 5.1387, 7.4536], [14.6568, 7.7055, 5.9802], [16.7494, 5.1305, 2.9745], [18.8408, 7.7063, 1.503], [8.3747, 2.5517, -5.974], [2.087, 0.0, 1.4969], [16.7494, 1.2853, 0.7485], [16.7493, 3.8545, 0.7268], [10.4607, 1.2729, -5.216], [10.4672, 3.8536, -5.2111], [4.1869, 2.5695, -1.4895], [6.2843, -0.0001, -2.9958], [12.5609, 1.2899, 5.2094], [12.5612, 3.8495, 5.2103], [6.2819, 1.2792, -0.7362], [6.2831, 3.8582, -0.7327], [12.5649, 2.5679, -5.9659], [6.2859, 0.0, 1.4888], [4.1902, 1.2886, 0.7337], [4.1891, 3.8483, 0.7344], [6.2847, 1.2808, 3.7447], [14.657, 3.8622, -5.2074], [12.5626, 2.5695, -1.4894], [6.2824, 0.0001, 5.9675], [12.563, 1.2899, -3.7447], [12.5629, 3.8494, -3.7438], [14.6569, 1.2791, -0.7306], [14.6561, 3.8585, -0.7297], [12.5593, 7.7096, -5.9659], [6.282, 5.1417, 1.4934], [20.9349, 6.4292, 0.7343], [20.9338, 8.9888, 0.7338], [14.6569, 6.4238, -5.2108], [14.6635, 9.0045, -5.2159], [8.3747, 2.5648, -1.4945], [10.4647, 0.0, -2.9961], [8.3748, 1.2735, -3.7582], [8.3748, 3.8391, -3.7499], [10.4675, 1.2791, -0.7364], [10.4662, 3.8581, -0.7326], [8.3749, 2.5715, 2.9881], [10.4634, 0.0, 1.4886], [8.3747, 1.291, 0.734], [8.3747, 3.8482, 0.733], [10.4648, 1.2809, 3.7445], [10.4671, 3.8625, 3.747], [16.7493, 2.5678, -1.4824], [10.4672, 0.0001, 5.9672], [8.3748, 1.2917, 5.216], [8.3746, 3.8541, 5.209], [2.0925, 1.2792, -0.7309], [18.8424, 3.8587, -0.7298], [8.3747, 7.7096, -1.4824], [10.4672, 5.1348, -2.9856], [16.7493, 6.4231, 5.2091], [16.7494, 8.9856, 5.216], [10.4676, 6.4186, -0.7298], [10.4671, 8.9981, -0.7307], [16.7492, 7.7257, -5.973], [10.4675, 5.1416, 1.4935], [8.3747, 6.4225, 0.7267], [8.3748, 8.9913, 0.7483], [10.4671, 6.4239, 3.7435], [18.835, 9.0045, -5.2164], [16.7493, 7.7123, -1.4945], [10.4673, 5.1426, 5.9686], [16.7495, 6.438, -3.7495], [16.7493, 9.0033, -3.759], [18.841, 6.4193, -0.7328], [18.8422, 8.998, -0.7363], [12.5592, 2.5678, 2.9882], [14.6625, 0.0, 1.4971], [12.5591, 1.2883, 0.7337], [12.5602, 3.8482, 0.7345], [6.2888, 1.2729, -5.2156], [14.6569, 3.8534, 3.7433], [12.5613, 7.7079, -1.4897], [14.6567, 5.1424, -2.9857], [12.561, 6.4278, -3.7439], [12.5609, 8.9876, -3.7448], [14.6577, 6.419, -0.733], [14.6564, 8.998, -0.7362], [12.5648, 7.7097, 2.9882], [14.6566, 5.1355, 1.4934], [12.5638, 6.4292, 0.7341], [12.5648, 8.9888, 0.7337], [14.6571, 6.4149, 3.7468], [14.6593, 8.9965, 3.7448], [20.9375, 7.7079, -1.4896], [14.6567, 5.1348, 5.9687], [12.5631, 6.4279, 5.2104], [12.5631, 8.9877, 5.2094], [6.2818, 6.4187, -0.7296], [23.0316, 8.9983, -0.7306], [16.7493, 7.7056, 2.9881], [18.8421, 5.1357, 1.4933], [16.7492, 6.4289, 0.7329], [16.7493, 8.986, 0.7339], [10.4671, 6.4148, -5.2074], [18.8396, 8.9963, 3.7444], [8.3756, -0.0001, -5.9844]]}}, {"defect": "Al on Cu's site and Cu interstitial, which the Al interstitial can turn into", "stoichiometric": {"effective formation energy, eV": {"r²SCAN": 3.46, "PBEsol": 3.44, "RPBE": 3.01}, "log10 of its share of the sites at 400 °C": {"r²SCAN": -21.6, "PBEsol": -21.5, "RPBE": -18.3}}, "0.2 at.% more Al": {"effective formation energy, eV": {"r²SCAN": 3.2, "PBEsol": 3.15, "RPBE": 2.82}, "log10 of its share of the sites at 400 °C": {"r²SCAN": -21.3, "PBEsol": -21.1, "RPBE": -18.1}}, "0.2 at.% more Cu": {"effective formation energy, eV": {"r²SCAN": 3.72, "PBEsol": 3.72, "RPBE": 3.2}, "log10 of its share of the sites at 400 °C": {"r²SCAN": -21.9, "PBEsol": -21.9, "RPBE": -18.4}}, "r²SCAN relaxation volume": 25.3, "in r²SCAN": {"parts": [{"part": "Al on Cu's site", "site's multiplicity and symmetry": "2, mm2", "neighbours": {"Cu": "1 at 2.54, 1 at 2.55, 1 at 2.61, 2 at 2.63, 2 at 2.65, 2 at 2.70", "Al": "1 at 2.70, 1 at 2.77, 1 at 2.79, 1 at 2.80"}, "Bader charge": 1.32, "Bader volume": 8.8}, {"part": "Cu interstitial", "neighbours": {"Cu": "1 at 2.15, 1 at 2.18, 1 at 2.23, 1 at 2.38, 1 at 2.58", "Al": "1 at 2.43, 1 at 2.45, 1 at 2.63, 1 at 2.70"}, "Bader charge": -0.97, "Bader volume": 14.5}], "dumbbell": "Cu and Cu share Cu's site, 2.15 Å apart.", "the parts' distances from each other, from an antisite's lattice site": [2.89], "other atoms far off any site, with that distance": [["Cu", 1.02]]}, "structure": {"elements, in order": "Al33Cu96", "positions": [[8.3078, -0.1322, -6.0082], [10.568, 2.5031, -7.5842], [4.1893, -0.0256, -1.5495], [6.2255, 2.5429, -2.9776], [4.1581, -0.0487, 2.9676], [6.4747, 2.5789, 1.327], [12.5713, 0.0065, -1.5153], [14.675, 2.5555, -2.9658], [12.5011, 5.0919, -5.934], [14.6532, 7.7074, -7.4658], [8.3763, -0.0222, -1.5007], [10.4162, 2.5897, -2.9495], [8.4058, 0.0376, 2.9555], [10.4863, 2.5742, 1.4985], [8.3717, 0.0024, 7.4624], [10.475, 2.5856, 5.9906], [8.3668, 5.1789, -1.4761], [10.4566, 7.7663, -2.9402], [8.3722, 5.1188, 2.9698], [10.4494, 7.679, 1.5097], [16.7528, 5.1343, -1.5005], [18.8372, 7.68, -2.9511], [12.5851, 0.024, 2.9558], [14.6427, 2.5717, 1.476], [12.5957, 5.1523, -1.4401], [14.6553, 7.7123, -2.9864], [12.5512, 5.1336, 2.9757], [14.6562, 7.7061, 1.5082], [12.5476, 5.1418, 7.4593], [14.6577, 7.7128, 5.9822], [16.5085, 5.3622, 2.829], [18.845, 7.7547, 1.4732], [8.5258, 2.6396, -5.8178], [2.0781, -0.0495, 1.47], [16.7631, 1.3101, 0.7873], [16.756, 3.8392, 0.7745], [10.3137, 0.867, -5.1476], [11.1505, 2.9361, -5.2633], [4.1797, 2.5699, -1.4969], [6.2702, -0.0241, -3.012], [12.5602, 1.2826, 5.1872], [12.558, 3.8514, 5.2044], [6.2956, 1.245, -0.784], [6.2848, 3.8828, -0.784], [13.0161, 2.3788, -6.2516], [6.2772, 0.0306, 1.5081], [4.2188, 1.2098, 0.6289], [4.2138, 3.8488, 0.7229], [6.3845, 1.2239, 3.7959], [14.6757, 3.85, -5.2003], [12.5684, 2.5649, -1.5034], [6.2712, 0.0014, 5.9787], [12.5455, 1.3254, -3.8101], [12.6121, 3.9013, -3.656], [14.6692, 1.2752, -0.7316], [14.6697, 3.8493, -0.7467], [12.6103, 7.7466, -5.9976], [6.2652, 5.1195, 1.4972], [20.9152, 6.406, 0.7679], [20.951, 8.9906, 0.7173], [14.6229, 6.385, -5.2154], [14.6427, 8.9849, -5.2081], [8.359, 2.5593, -1.458], [10.4741, -0.0434, -2.9284], [8.3311, 1.2599, -3.6962], [8.2186, 3.8389, -3.5879], [10.486, 1.2844, -0.7473], [10.4812, 3.8547, -0.7176], [8.3937, 2.5806, 2.9768], [10.498, 0.02, 1.4698], [8.4358, 1.2634, 0.7083], [8.43, 3.8849, 0.7162], [10.4874, 1.3374, 3.7363], [10.476, 3.8553, 3.7487], [16.7627, 2.5701, -1.4678], [10.4695, 0.0311, 5.9757], [8.4096, 1.2969, 5.2264], [8.3805, 3.8435, 5.2113], [2.0941, 1.254, -0.7626], [18.8442, 3.8785, -0.7161], [8.3651, 7.7119, -1.5], [10.5179, 5.2382, -2.7877], [16.7706, 6.4323, 5.1711], [16.7427, 9.0094, 5.2078], [10.4617, 6.4457, -0.672], [10.4669, 8.997, -0.7296], [16.713, 7.6413, -5.9684], [10.4798, 5.1324, 1.497], [8.3513, 6.4309, 0.7399], [8.366, 8.9726, 0.7131], [10.4574, 6.3549, 3.7561], [18.8334, 8.81, -5.2061], [16.7488, 7.7122, -1.5069], [10.4646, 5.127, 5.9892], [16.7419, 6.4183, -3.7456], [16.7614, 8.9745, -3.7505], [18.8455, 6.4129, -0.715], [18.8461, 9.0008, -0.7257], [12.5851, 2.5768, 2.9762], [14.6523, -0.0007, 1.4681], [12.5701, 1.2892, 0.7128], [12.5521, 3.8348, 0.7296], [6.3179, 1.2964, -5.2402], [14.6538, 3.8737, 3.7226], [12.5578, 7.7017, -1.4943], [14.6691, 5.1452, -2.9765], [12.564, 6.4352, -3.7337], [12.5486, 8.9736, -3.7644], [14.6593, 6.4406, -0.7506], [14.6459, 8.9976, -0.7265], [12.5528, 7.6884, 2.9785], [14.5735, 5.1377, 1.4179], [12.555, 6.4438, 0.7417], [12.5587, 8.9696, 0.7254], [14.5768, 6.4584, 3.7724], [14.6457, 9.0014, 3.7461], [20.9322, 7.7055, -1.4799], [14.6075, 5.1726, 5.971], [12.5323, 6.4392, 5.2235], [12.5532, 8.9962, 5.2087], [6.2572, 6.4242, -0.7228], [23.0287, 8.9953, -0.747], [16.7438, 7.8054, 2.9779], [18.8048, 5.1311, 1.5655], [16.7518, 6.4658, 0.6755], [16.736, 8.9967, 0.7258], [10.5484, 6.7912, -5.2164], [18.8496, 9.1571, 3.7472], [9.9323, 4.6714, -4.924]]}}, {"defect": "Al on Cu's site and Cu interstitial, which the Al interstitial can turn into", "stoichiometric": {"effective formation energy, eV": {"r²SCAN": 3.48, "PBEsol": 3.48, "RPBE": 3.03}, "log10 of its share of the sites at 400 °C": {"r²SCAN": -21.9, "PBEsol": -21.8, "RPBE": -18.5}}, "0.2 at.% more Al": {"effective formation energy, eV": {"r²SCAN": 3.22, "PBEsol": 3.19, "RPBE": 2.84}, "log10 of its share of the sites at 400 °C": {"r²SCAN": -21.6, "PBEsol": -21.4, "RPBE": -18.3}}, "0.2 at.% more Cu": {"effective formation energy, eV": {"r²SCAN": 3.75, "PBEsol": 3.76, "RPBE": 3.22}, "log10 of its share of the sites at 400 °C": {"r²SCAN": -22.2, "PBEsol": -22.2, "RPBE": -18.6}}, "r²SCAN relaxation volume": 25.2, "in r²SCAN": {"parts": [{"part": "Al on Cu's site", "site's multiplicity and symmetry": "4, m..", "neighbours": {"Cu": "1 at 2.34, 1 at 2.46, 1 at 2.49, 1 at 2.51, 1 at 2.53, 1 at 2.54, 2 at 2.62", "Al": "1 at 2.59, 1 at 2.72, 1 at 2.80, 1 at 2.86"}, "Bader charge": 1.39, "Bader volume": 7.9}, {"part": "Cu interstitial", "neighbours": {"Cu": "1 at 2.15, 1 at 2.21, 1 at 2.22, 1 at 2.26, 1 at 2.29", "Al": "1 at 2.40, 1 at 2.59, 1 at 2.71"}, "Bader charge": -0.82, "Bader volume": 13.7}], "the parts' distances from each other, from an antisite's lattice site": [3.62], "other atoms far off any site, with that distance": [["Cu", 0.81]]}}, {"defect": "Al on Cu's site and Cu interstitial, which the Al interstitial can turn into", "stoichiometric": {"effective formation energy, eV": {"r²SCAN": 3.49, "PBEsol": 3.49, "RPBE": 3.0}, "log10 of its share of the sites at 400 °C": {"r²SCAN": -21.8, "PBEsol": -21.8, "RPBE": -18.2}}, "0.2 at.% more Al": {"effective formation energy, eV": {"r²SCAN": 3.22, "PBEsol": 3.2, "RPBE": 2.81}, "log10 of its share of the sites at 400 °C": {"r²SCAN": -21.5, "PBEsol": -21.4, "RPBE": -18.0}}, "0.2 at.% more Cu": {"effective formation energy, eV": {"r²SCAN": 3.75, "PBEsol": 3.77, "RPBE": 3.19}, "log10 of its share of the sites at 400 °C": {"r²SCAN": -22.1, "PBEsol": -22.2, "RPBE": -18.3}}, "r²SCAN relaxation volume": 25.2, "in r²SCAN": {"parts": [{"part": "Al on Cu's site", "site's multiplicity and symmetry": "4, m..", "neighbours": {"Cu": "1 at 2.52, 1 at 2.55, 2 at 2.58, 2 at 2.61, 2 at 2.64, 1 at 2.66", "Al": "1 at 2.73, 2 at 2.74, 1 at 2.86"}, "Bader charge": 1.43, "Bader volume": 8.2}, {"part": "Cu interstitial", "neighbours": {"Cu": "1 at 2.14, 1 at 2.17, 1 at 2.32, 1 at 2.43, 1 at 2.66", "Al": "1 at 2.36, 1 at 2.45, 1 at 2.64"}, "Bader charge": -0.83, "Bader volume": 13.9}], "dumbbell": "Cu and Cu share Cu's site, 2.14 Å apart along about ⟨10-1⟩.", "the parts' distances from each other, from an antisite's lattice site": [2.78], "other atoms far off any site, with that distance": [["Cu", 1.08], ["Cu", 0.71]]}}, {"defect": "Al on Cu's site and Cu interstitial, which the Al interstitial can turn into", "stoichiometric": {"effective formation energy, eV": {"r²SCAN": 3.52, "PBEsol": 3.53, "RPBE": 3.07}, "log10 of its share of the sites at 400 °C": {"r²SCAN": -22.1, "PBEsol": -22.1, "RPBE": -18.7}}, "0.2 at.% more Al": {"effective formation energy, eV": {"r²SCAN": 3.26, "PBEsol": 3.24, "RPBE": 2.88}, "log10 of its share of the sites at 400 °C": {"r²SCAN": -21.8, "PBEsol": -21.7, "RPBE": -18.5}}, "0.2 at.% more Cu": {"effective formation energy, eV": {"r²SCAN": 3.79, "PBEsol": 3.82, "RPBE": 3.26}, "log10 of its share of the sites at 400 °C": {"r²SCAN": -22.4, "PBEsol": -22.5, "RPBE": -18.8}}, "r²SCAN relaxation volume": 25.4, "in r²SCAN": {"parts": [{"part": "Al on Cu's site", "site's multiplicity and symmetry": "4, m..", "neighbours": {"Cu": "1 at 2.38, 1 at 2.49, 1 at 2.50, 1 at 2.51, 2 at 2.55, 1 at 2.60, 1 at 2.63", "Al": "1 at 2.65, 1 at 2.67, 1 at 2.73, 1 at 2.78"}}, {"part": "Cu interstitial", "neighbours": {"Cu": "1 at 2.15, 2 at 2.22, 2 at 2.27", "Al": "1 at 2.43, 1 at 2.60, 1 at 2.69"}}], "dumbbell": "Cu and Cu share Cu's site, 2.15 Å apart along about ⟨101⟩.", "the parts' distances from each other, from an antisite's lattice site": [4.03], "other atoms far off any site, with that distance": [["Cu", 0.87]]}}, {"defect": "Al interstitial", "stoichiometric": {"effective formation energy, eV": {"r²SCAN": 3.84, "PBEsol": 3.82, "RPBE": 3.28}, "log10 of its share of the sites at 400 °C": {"r²SCAN": -24.1, "PBEsol": -23.9, "RPBE": -19.9}}, "0.2 at.% more Al": {"effective formation energy, eV": {"r²SCAN": 3.58, "PBEsol": 3.53, "RPBE": 3.1}, "log10 of its share of the sites at 400 °C": {"r²SCAN": -23.8, "PBEsol": -23.5, "RPBE": -19.7}}, "0.2 at.% more Cu": {"effective formation energy, eV": {"r²SCAN": 4.11, "PBEsol": 4.11, "RPBE": 3.47}, "log10 of its share of the sites at 400 °C": {"r²SCAN": -24.4, "PBEsol": -24.3, "RPBE": -20.0}}, "r²SCAN relaxation volume": 25.1, "in r²SCAN": {"parts": [{"part": "Al interstitial", "neighbours": {"Cu": "3 at 2.13, 4 at 2.52", "Al": "2 at 2.63"}}], "other atoms far off any site, with that distance": [["Cu", 0.67], ["Cu", 0.67], ["Cu", 0.63]]}}, {"defect": "Cu interstitial", "stoichiometric": {"effective formation energy, eV": {"r²SCAN": 3.24, "PBEsol": 3.23, "RPBE": 2.84}, "log10 of its share of the sites at 400 °C": {"r²SCAN": -20.1, "PBEsol": -20.0, "RPBE": -17.1}}, "0.2 at.% more Al": {"effective formation energy, eV": {"r²SCAN": 3.33, "PBEsol": 3.32, "RPBE": 2.91}, "log10 of its share of the sites at 400 °C": {"r²SCAN": -20.2, "PBEsol": -20.1, "RPBE": -17.1}}, "0.2 at.% more Cu": {"effective formation energy, eV": {"r²SCAN": 3.16, "PBEsol": 3.13, "RPBE": 2.78}, "log10 of its share of the sites at 400 °C": {"r²SCAN": -20.0, "PBEsol": -19.8, "RPBE": -17.0}}, "r²SCAN relaxation volume": 21.6, "in r²SCAN": {"parts": [{"part": "Cu interstitial", "neighbours": {"Cu": "1 at 2.15, 2 at 2.21, 2 at 2.28", "Al": "1 at 2.41, 1 at 2.56"}, "Bader charge": -0.84, "Bader volume": 13.8}], "other atoms far off any site, with that distance": [["Cu", 0.81]]}, "structure": {"elements, in order": "Al32Cu97", "positions": [[8.3126, 0.1092, -5.9357], [10.7926, 2.5694, -7.7975], [4.1978, -0.0268, -1.527], [6.2221, 2.5692, -2.9331], [4.1999, 0.0114, 2.9588], [6.3067, 2.5691, 1.4845], [12.5816, 0.0044, -1.4839], [14.656, 2.5692, -2.9713], [12.5744, 5.127, -5.9952], [14.6435, 7.6909, -7.4576], [8.3957, -0.0475, -1.4253], [10.5324, 2.569, -2.9283], [8.3724, -0.0136, 2.9721], [10.4806, 2.5691, 1.4943], [8.3585, -0.0133, 7.4092], [10.4183, 2.5691, 5.9342], [8.3958, 5.186, -1.4248], [10.475, 7.721, -2.9811], [8.3723, 5.152, 2.9723], [10.4616, 7.7413, 1.5068], [16.733, 5.1517, -1.5448], [18.8498, 7.6945, -2.981], [12.4195, -0.0945, 2.9146], [14.7329, 2.5692, 1.6044], [12.5816, 5.134, -1.4839], [14.6524, 7.6852, -2.961], [12.4189, 5.2332, 2.9142], [14.6437, 7.7249, 1.4963], [12.5724, 5.1654, 7.4271], [14.6523, 7.7304, 5.9932], [16.6872, 5.0287, 3.0186], [18.8363, 7.6743, 1.5067], [2.0748, 0.0788, 1.508], [16.7533, 1.2524, 0.6106], [16.7534, 3.8856, 0.6109], [10.5253, 1.2643, -5.1418], [10.525, 3.8738, -5.142], [4.1666, 2.5693, -1.4535], [6.3054, -0.0357, -2.9482], [12.4669, 1.2906, 5.2655], [12.4667, 3.8478, 5.2656], [6.3181, 1.2743, -0.753], [6.3182, 3.8642, -0.7529], [12.5738, 2.5692, -6.0], [6.318, -0.0091, 1.4815], [4.3028, 1.2155, 0.6917], [4.3028, 3.9231, 0.6917], [6.283, 1.2905, 3.7284], [14.6576, 3.848, -5.2257], [12.584, 2.5692, -1.4638], [6.2745, 0.0132, 5.967], [12.5867, 1.2925, -3.7418], [12.5865, 3.8457, -3.7418], [14.6577, 1.291, -0.7102], [14.6577, 3.8474, -0.71], [12.5382, 7.6607, -5.9758], [6.318, 5.1475, 1.4816], [20.9185, 6.429, 0.7238], [20.9285, 8.9597, 0.713], [14.6515, 6.375, -5.2139], [14.6588, 8.8569, -5.2114], [8.4006, 2.569, -1.4489], [10.5193, -0.0427, -2.9403], [8.4945, 1.1839, -3.5506], [8.495, 3.9545, -3.5496], [10.4897, 1.2707, -0.7235], [10.4897, 3.8675, -0.7236], [8.3764, 2.5692, 2.9744], [10.4331, -0.0157, 1.4537], [8.3858, 1.2867, 0.7467], [8.3858, 3.8514, 0.7468], [10.4458, 1.273, 3.715], [10.4457, 3.8654, 3.715], [16.7461, 2.5693, -1.5402], [10.4396, -0.0301, 5.928], [8.3568, 1.2818, 5.1836], [8.3568, 3.8564, 5.1836], [2.1018, 1.2314, -0.8484], [18.8511, 3.9072, -0.8484], [8.3725, 7.7235, -1.4788], [10.5195, 5.1811, -2.9402], [16.7567, 6.4459, 5.2184], [16.729, 8.9721, 5.2004], [10.4802, 6.4557, -0.7303], [10.4554, 9.0082, -0.7227], [16.7471, 7.7361, -5.9746], [10.4327, 5.154, 1.4534], [8.3788, 6.4702, 0.7468], [8.3655, 9.0194, 0.7578], [10.428, 6.4614, 3.7408], [18.8144, 9.0385, -5.2134], [16.7472, 7.6921, -1.4788], [10.4395, 5.1684, 5.9281], [16.729, 6.4433, -3.7536], [16.7568, 8.9695, -3.7358], [18.83, 6.4076, -0.7228], [18.8549, 8.9601, -0.7303], [12.5589, 2.5692, 3.0205], [14.6298, -0.0265, 1.4943], [12.5852, 1.295, 0.7653], [12.5852, 3.8434, 0.7654], [5.9612, 0.9246, -5.1622], [14.3348, 4.2147, 3.7919], [12.5618, 7.709, -1.5088], [14.649, 5.1252, -2.9871], [12.5642, 6.4281, -3.7538], [12.5784, 8.9992, -3.7758], [14.6553, 6.412, -0.7261], [14.6484, 8.9878, -0.7212], [12.5384, 7.7549, 2.9783], [14.6298, 5.1651, 1.4942], [12.5538, 6.456, 0.7129], [12.5439, 8.9867, 0.7237], [14.659, 6.5591, 3.7427], [14.6516, 9.0408, 3.7402], [20.9365, 7.7067, -1.5087], [14.6802, 5.1741, 6.006], [12.5784, 6.4163, 5.1782], [12.5642, 8.9874, 5.2003], [6.2738, 6.428, -0.7211], [23.03, 9.0037, -0.7259], [16.7472, 7.6793, 2.9795], [18.8241, 5.0598, 1.5079], [16.7401, 6.3961, 0.7578], [16.7536, 8.9454, 0.7465], [10.4396, 6.3769, -5.2134], [18.8028, 8.9542, 3.7407], [7.4269, 2.5703, -5.0194], [9.009, 2.5683, -6.4717]]}}, {"defect": "Cu interstitial", "stoichiometric": {"effective formation energy, eV": {"r²SCAN": 3.37, "PBEsol": 3.36, "RPBE": 2.9}, "log10 of its share of the sites at 400 °C": {"r²SCAN": -21.0, "PBEsol": -20.9, "RPBE": -17.5}}, "0.2 at.% more Al": {"effective formation energy, eV": {"r²SCAN": 3.46, "PBEsol": 3.46, "RPBE": 2.96}, "log10 of its share of the sites at 400 °C": {"r²SCAN": -21.1, "PBEsol": -21.1, "RPBE": -17.5}}, "0.2 at.% more Cu": {"effective formation energy, eV": {"r²SCAN": 3.28, "PBEsol": 3.26, "RPBE": 2.84}, "log10 of its share of the sites at 400 °C": {"r²SCAN": -20.9, "PBEsol": -20.8, "RPBE": -17.4}}, "r²SCAN relaxation volume": 21.6, "in r²SCAN": {"parts": [{"part": "Cu interstitial", "neighbours": {"Cu": "2 at 2.15, 1 at 2.36, 1 at 2.37, 1 at 2.72, 1 at 2.74, 1 at 2.76", "Al": "1 at 2.38, 1 at 2.39"}, "Bader charge": -0.71, "Bader volume": 13.6}], "dumbbell": "Cu and Cu share Cu's site, 2.15 Å apart along about ⟨10-1⟩.", "other atoms far off any site, with that distance": [["Cu", 0.93], ["Cu", 0.86]]}}], "run_times": ["r²SCAN relaxation of the crystal, and its stresses in each functional, in our DFT code (8 atoms): 138 s on 16 vCPUs (AMD EPYC).", "r²SCAN relaxation in our DFT code (128 atoms): 7 s on one H200.", "r²SCAN single point, with a search for lower electronic states, in our DFT code (128 atoms): 22 s on one H200.", "PBEsol single point, with a search for lower electronic states, in our DFT code (128 atoms): 14 s on one H200.", "RPBE single point, with a search for lower electronic states, in our DFT code (128 atoms): 14 s on one H200.", "r²SCAN vibrations in our DFT code, 2 runs (128 atoms): 21 s each on one H200.", "search for forms on a learned potential, 6 runs (127 to 129 atoms): 28 to 339 s each on 16 vCPUs (AMD EPYC, Intel Xeon).", "r²SCAN single points on proposed structures in our DFT code, 8 runs (127 to 129 atoms): 46 to 676 s each on 16 vCPUs (AMD EPYC, Intel Xeon).", "r²SCAN relaxation in our DFT code, 3 runs (127 atoms): 62 to 82 s each on 16 vCPUs (AMD EPYC).", "r²SCAN single point, with a search for lower electronic states, in our DFT code, 4 runs (127 to 128 atoms): 510 to 1,942 s each on 16 vCPUs (AMD EPYC, Intel Xeon).", "PBEsol single point, with a search for lower electronic states, in our DFT code, 5 runs (127 to 129 atoms): 262 to 666 s each on 16 vCPUs (AMD EPYC, Intel Xeon).", "RPBE single point, with a search for lower electronic states, in our DFT code, 5 runs (127 to 129 atoms): 297 to 1,268 s each on 16 vCPUs (AMD EPYC, Intel Xeon).", "r²SCAN vibrations, for some of the atoms, in our DFT code, 20 runs (127 to 129 atoms): 121 to 179 s each on one H100.", "r²SCAN single point, with a search for lower electronic states, in our DFT code, 9 runs (127 to 129 atoms): 23 to 28 s each on one H100.", "PBEsol single point, with a search for lower electronic states, in our DFT code, 8 runs (127 to 129 atoms): 15 to 18 s each on one H100.", "RPBE single point, with a search for lower electronic states, in our DFT code, 8 runs (127 to 129 atoms): 16 to 25 s each on one H100.", "r²SCAN vibrations, for some of the atoms, in our DFT code, 8 runs (127 to 129 atoms): 3,220 to 9,333 s each on 16 vCPUs (AMD EPYC, Intel Xeon).", "r²SCAN relaxation in our DFT code, 12 runs (128 to 129 atoms): 9 to 16 s each on one H100."]}